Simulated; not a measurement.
{"formula": "Fr2PtO2", "space_group": "I4/mmm", "property": "magnetic ground state among collinear orders", "method": {"name": "r²SCAN+rVV10", "program": "dft", "known_error": "On insulators without a U in our tests, it told rightly whether a magnet has a net moment or is an antiferromagnet in 124 of 135, missed measured ordered moments by 0.4 μB on average, and gave an order to 9 of 22 that really have none."}, "notes": ["The moments are spins alone, and a site's is that within a sphere whose radius is about 0.4 of its atom's shortest bond.", "The values with spin–orbit coupling rest on a further run, with no atom moved and the spins started along c. All the others leave it out.", "Nearly all the compounds of Fr from which the hull is built are copies of like elements' compounds, so a missing competing phase is likelier than usual.", "Without a U, the gap in r²SCAN+rVV10 of a compound with moments on an open d shell can be several times too narrow.", "With spin–orbit coupling a gap in r²SCAN+rVV10 is usually too narrow, so it needn't be nearer the real one than the gap without.", "The magnetic orders were compared without spin–orbit coupling, which is strong on Pt, and can change which is lowest."], "caution": "Some of these results are doubtful; see the notes after them.", "values": {"magnetic_order": "antiferromagnetic", "kind_of_order_is_decided_in_this_method": true, "net_moment_μB_per_formula_unit": 0.0, "site_moments_μB": {"Pt": [0.69, -0.69], "O": [0.44, -0.44]}, "with_spin_orbit": {"sizes_of_spin_moments_μB": {"Pt": 0.67, "O": 0.44}}, "without_it_on_the_same_k_points": {"sizes_of_spin_moments_μB": {"Pt": 0.69, "O": 0.44}}, "list_of_orders": [{"order": "the ground state's order (spins opposed in half of the Pt–Pt pairs at 4.50 Å and half at 7.70 Å)", "energy_meV_per_magnetic_atom": -3.7}, {"order": "spins opposed in all of the Pt–Pt pairs at 4.50 Å and half at 7.70 Å", "energy_meV_per_magnetic_atom": -0.9}, {"order": "parallel spins", "energy_meV_per_magnetic_atom": 0}, {"order": "spins opposed in none of the Pt–Pt pairs at 4.50 Å and all at 7.70 Å", "energy_meV_per_magnetic_atom": 0.3}]}, "structure": {"cell": {"a": 4.505, "c": 14.019}, "sites": [["Fr", "4e", 0, 0, 0.3524], ["Pt", "2a", 0, 0, 0], ["O", "4e", 0, 0, 0.1314]], "relaxed_in": "r²SCAN+rVV10", "starting_structure": "a guess, made by putting other elements into another crystal's structure, with its cell estimated from like compounds, by learned potentials and a fit to DFT's volumes"}, "ground_state": {"method": "r²SCAN+rVV10", "program": "dft", "energy_above_hull_meV_per_atom": 0}, "notes_on_the_results": {"notes": ["By their coarse meshes of k-points, the list's energies can be several meV off.", "Spins are opposed in half of the Pt–Pt pairs at 4.50 Å and in all at 6.37 Å. The spins form alternating (101) layers, 4.3 Å apart.", "This is the lowest state found from five collinear starts. The list's distances and energies, per Pt, are from rougher runs with fewer k-points, on the structure relaxed from parallel spins. With the full k-points, and relaxed only where that promised a gain, this state lies 3.7 meV per Pt below parallel spins. Relaxing this order promised next to no gain, so its structure is the one to which the parallel start relaxed. The list leaves out the state without moments, which lies at +729."]}}